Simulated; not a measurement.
{"formula": "Cs2Ra2O3", "space_group": "P2_1/c", "property": "orbital make-up of the electronic states", "method": {"name": "r²SCAN+rVV10, with Löwdin's projections of the states", "program": "our DFT code", "known_error": "In our tests on 61 crystals, our DFT code and VASP agreed within 0.05 eV on a centre and 1 point on a share nine times in ten, but another choice of orbitals often changes a share by 10 to 60% of itself, and typically moves a centre by 0.1 eV, or by 0.3 for an early metal's d and 0.7 for a metal's p."}, "notes": ["Our DFT code projects the states on free atoms' orbitals, made orthogonal by Löwdin's method, and our own script averages over energy, so counts and shares are approximate.", "A shell's centre is the mean energy of the middle 80% of its filled states, over all its element's atoms, and its marks are the means around their 10% and 90% points. Its count includes its share of the bonds, so a formally empty shell has one too.", "What a shell has below the lowest energy that is counted, as in the 2s bands of N, O and F, is left out, so its count can be short.", "Energies are from the valence-band top, and states are counted down to −12 eV, or −17 for Cs 5p. A shell may have gaps between its marks, so its centre is a mean and needn't be a level. Weight in a distant band can pull a mark far out, and the centre too.", "The shares of the highest filled and the lowest empty state are means over any states that are degenerate with them. Those within 0.3 eV can differ, since a flatter band nearby can outweigh that state.", "The empty d shell of Ra is projected on for the shares, and not for the counts.", "The empty d shell of Cs isn't projected on, so the other atoms' shares take in part of that weight.", "The d shell of Ra is wide enough to take in part of the neighbours' states, so its weight in the filled states can be too high.", "These states are calculated without spin–orbit coupling, which would split Cs 5p.", "The remaining notes are on the crystal's structure and ground state.", "Nearly all the compounds of Ra from which the hull is built are copies of like elements' compounds, so a missing competing phase is likelier than usual.", "The gap in r²SCAN+rVV10 is typically 20 to 30% too narrow, by our tests."], "caution": "Some of these results are doubtful; see the notes after them.", "structure": {"cell": {"a": 7.502, "b": 7.76, "c": 7.868, "beta": 118.9}, "sites": [["Cs", "4e", 0.1393, 0.157, 0.4064], ["Ra", "4e", 0.3405, 0.6313, 0.5758], ["O", "2a", 0, 0, 0], ["O", "4e", 0.3398, 0.5734, 0.2396]], "relaxed_in": "r²SCAN+rVV10", "starting_structure": "a guess, made by putting other elements into another crystal's structure, with its cell estimated from like compounds, by learned potentials and a fit to DFT's volumes"}, "values": {"filled_shells": {"Cs 5p": {"electrons_per_atom": 5.9, "centre_eV": -8.83, "lower_mark_eV": -9.5, "upper_mark_eV": -8.5}, "O 2p": {"electrons_per_atom": 5.4, "centre_eV": -1.17, "lower_mark_eV": -2.2, "upper_mark_eV": -0.5}}, "shares_within_0.3_eV_of_the_valence_band_top_percent": {"O 2p": 86, "Ra 6d": 3, "the rest": 11}, "shares_within_0.3_eV_of_the_conduction_band_bottom_percent": {"Ra 6d": 14, "O 2p": 3, "the rest": 83}, "shares_of_the_highest_filled_state_percent": {"O 2p": 88, "Ra 6d": 1, "the rest": 11}, "shares_of_the_lowest_empty_state_percent": {"Ra 6d": 13, "O 2p": 1, "the rest": 86}}, "ground_state": {"method": "r²SCAN+rVV10", "program": "our DFT code", "energy_above_hull_meV_per_atom": 53, "magnetic_order": "none"}, "notes_on_the_results": {"notes": ["The highest energy at which Cs 5p holds most of the states is −8.41 eV, and the next band begins 6.55 eV above that.", "The rest of the states lies in shells that aren't named, such as most elements' outer s, or in no orbital, as between the atoms. At the conduction-band bottom it is so large that the named shells are a poor description. Most metals' empty p shells aren't projected on, so their neighbours' counts and shares take in part of that weight."]}, "run_times": {"this_property": ["Our DFT code, r²SCAN+rVV10 single point with density of states, 2 runs (14 atoms, 4×4×4 k-mesh, 504-point k-mesh for the density of states): 50 to 65 s each on 16 vCPUs (Intel Xeon).", "Of these, the runs added for the analysis of the shells (methods run: r²SCAN+rVV10) used 13 vCPU-minutes.", "Of these, the runs added for the analysis of the band edges (methods run: r²SCAN+rVV10) used 17 vCPU-minutes.", "A calculation may also rest on runs that weren't added for it."]}}